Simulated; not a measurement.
{"formula": "RbAs4O6At", "space_group": "P6/mmm", "property": "band gap", "method": {"name": "HSE06, without phonons or spin–orbit coupling, but for the values that name the coupling", "program": "dft", "known_error": "We have no test against measurement on compounds of Po or At, and in our tests on 56 of Tl, Pb or Bi, HSE06 without spin–orbit coupling missed the measured gap by 0.5 eV on average, and was usually too wide."}, "notes": ["The change that spin–orbit coupling makes to the gap is from HSE06 made self-consistent with it.", "In our tests on 16 gaps under 4 eV, HSE06 with the coupling was 0.2 eV narrower than measured on average, and it can be 1 eV narrower in an ionic crystal.", "The remaining notes are on the crystal's structure and ground state.", "Nearly all the compounds of At from which the hull is built are copies of like elements' compounds, so a missing competing phase is likelier than usual.", "Spin–orbit coupling, left out unless a result names it, is strong in At. In our r²SCAN tests it raised four astatides' formation energies by 0.2 eV per At atom, lowered KAtF₄'s by as much, and narrowed the astatides' gaps by up to 0.9 eV."], "values": {"band_gap_eV": 3.26, "gap_type": "indirect", "valence_top_at": "L", "conduction_bottom_at": "Γ", "least_direct_gap_eV": 3.76, "least_direct_gap_at": "M", "band_gap_with_spin_orbit_eV": 2.99, "least_direct_gap_with_spin_orbit_eV": 3.47}, "structure": {"cell": {"a": 5.294, "c": 9.319}, "sites": [["Rb", "1a", 0, 0, 0], ["As", "4h", "1/3", "2/3", 0.2846], ["O", "6i", 0.5, 0, 0.1801], ["At", "1b", 0, 0, 0.5]], "relaxed_in": "r²SCAN+rVV10", "starting_structure": "a guess, made by putting other elements into another crystal's structure, with its cell estimated from like compounds, by learned potentials and a fit to DFT's volumes"}, "ground_state": {"method": "r²SCAN+rVV10", "program": "dft", "energy_above_hull_meV_per_atom": 0, "band_gap_eV": 2.68, "band_gap_with_spin_orbit_eV": 2.45, "magnetic_order": "none"}, "run_times": {"this_property": ["HSE06 single point with band energies (12 atoms, 75 k-points, bands at 6 k-points): 78 s on 16 vCPUs (Intel Xeon).", "HSE06 single point (12 atoms, 32 k-points): 15 s on 16 vCPUs (Intel Xeon).", "HSE06+SOC single point (12 atoms, 32 k-points): 3.5 min on 16 vCPUs (Intel Xeon).", "Together these used 80 vCPU-minutes."]}}